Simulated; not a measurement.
{"series": "Ru clusters on Ge(100)-(2×1), with one H on each dimer atom", "what_changes": "the number of atoms", "about": "These values are gathered from the members' own records, and the series may have further members that aren't given here. A pair of members is compared in the methods that have both. The methods disagree on it if two put it in opposite orders, each by more than any stated margin, and it's otherwise too close to tell if one is within that margin. Signs are counted likewise. A percentage is null where the mean size is within the margin. Agreement between methods doesn't show that they're right.", "quantities": [{"quantity": "energy per atom over the bulk metal, in eV", "methods_and_checks": ["Slab DFT in our DFT code, on the lowest flat and heaped clusters that a search with learned potentials and DFT found. Each semilocal method relaxed those, and any hybrid's or VASP's values are single points. A positive binding is a gain. One that breaks or much stretches a bond of the slab counts as reacted, and is used only where no other was found, or where most clusters react. A cluster is heaped if an atom sits on top of others, or stands over 1.2 Å above one and clearly further from the slab, so an upright one counts. Any other is called flat, and can be tilted, puckered or even three-dimensional. Either may be a saddle. This method missed our own marks against measurements. In r²SCAN+rVV10, dimers' binding on metals had a median error of 47% (0.09 eV; always guessing the measured median gives 34%), too strong in 6 of 14, with the right sign in 10 of 11 changes over 0.1 eV. Lone atoms' binding, nearly all on metals, had a median error of 26% (0.53 eV; always guessing the measured median gives 15%), too strong in 21 of 26, with the right sign in 48 of 62 changes over 0.1 eV. Whether the flat cluster of six is the lower gave the observed wetting in 50 of 59 pairs, and wrongly said 'wets' in 9 and 'does not wet' in 0, while guessing that metals alone are wetted gets 50. No nitride, silica or passivated face was among these. The search can miss a form's lowest cluster, and the slab, its mesh or a sheet's cell can be too small. A search of twice the effort from another seed, on 25 random pairs whose surface mostly stays intact, ended over 0.1 eV lower for 8 of 129 structures and as much higher for 1 (by at most 1.2 eV, or 11% of that one's binding against free atoms). It found 6 forms that the first hadn't, and missed 3. With a denser mesh (and a metal one layer thicker) or a wider sheet, the binding per atom of 12 clusters of four against free atoms moved by at most 0.09 eV (2%). Heaped less flat moved by at most 0.11 eV (10% of its mean size), but for one case whose new search missed the lowest heap, by 2.0 eV."], "members": [{"member": "2 atoms", "note": "The surface reacts, and a lower structure may well have been missed.", "r²SCAN+rVV10": 2.03, "PBEsol": 1.67, "rev-vdW-DF2": 1.79}, {"member": "3 atoms", "note": "In PBEsol a structure is from another search. The surface reacts, and a lower structure may well have been missed.", "r²SCAN+rVV10": 1.74, "PBEsol": 1.56, "rev-vdW-DF2": 1.59}], "agreement": {"margin": 0.04, "all methods": {"on_each_member's_sign": {"agree": 2, "disagree": 0}, "on_each_pair's_order": {"agree": 1, "disagree": 0}}, "PBEsol against r²SCAN+rVV10": {"on_each_member's_sign": {"agree": 2, "disagree": 0}, "on_each_pair's_order": {"agree": 1, "disagree": 0}, "mean_difference": -0.27, "mean_absolute_difference_as_percent_of_the_mean_size": 14.3, "mean_absolute_difference_in_changes_between_members_as_percent_of_their_mean_size": 62.1}, "rev-vdW-DF2 against r²SCAN+rVV10": {"on_each_member's_sign": {"agree": 2, "disagree": 0}, "on_each_pair's_order": {"agree": 1, "disagree": 0}, "mean_difference": -0.195, "mean_absolute_difference_as_percent_of_the_mean_size": 10.3, "mean_absolute_difference_in_changes_between_members_as_percent_of_their_mean_size": 31.0}}}]}